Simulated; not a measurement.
{"material": "Im-3m V(100) on I-42m Cu₂ZnSiTe₄(001)", "family": "metals on semiconductors and insulators", "design": {"substrate": "Cu2ZnSiTe4", "film": "V", "fit": 1}, "method": "One abrupt interface between two stoichiometric slabs in vacuum, at 0 K, with the film strained to the substrate. Indices are on the axes of each space group's standard setting. Each crystal was relaxed beforehand in r²SCAN+rVV10 in VASP. The learned potential PET-MAD ranked its faces and endings, and with D3 chose the arrangement, and but for magnetic metals and some other magnets set the film's thinning and inner displacements and each slab's far face, which DFT holds as they are. r²SCAN+rVV10 in our DFT code (PAW, 480 eV, dipole correction) relaxed up to 6 Å on each side of the interface, and the same atoms of each slab alone, for up to three pairs of endings. The values are those of the pair with the highest work of separation less the cost of its two cuts, which is the potential's less what the bare slabs gain in DFT. Band edges are those of the unstrained bulk crystals in HSE06, plus any spin–orbit shift from r²SCAN in VASP, lined up by the atoms' potentials in each slab's middle, and followed to the interface along any field there.", "check_against_measurements": {"summary": "The barriers were compared with published measurements on 249 pairs, whatever face was measured and with a pair's two barriers related by its measured gap, and were 0.45 eV off for electrons and 0.53 for holes (root mean square), with the largest misses on wide gaps. Their differences between two substrates under one metal beat predicting none, though for electrons only narrowly without the gaps of over 5 eV, but those between two metals on one substrate didn't: they were 0.44 eV off against 0.38, though 70% of those measured at 0.2 eV or more had the right sign. The works were compared with those of 62 pairs, mostly from liquid drops on ceramics or glass and then raised by 28% (the median by which the solid metals' calculated surface energies exceed their liquids' measured surface tensions), and were 0.76 J/m² too high on average, most of all on nitrides, SiC and diamond, and their differences were worse than predicting none (1.04 against 0.54 J/m²). The dipole is unchecked. Where two metals' barriers were calculated to differ by 0.65 eV or more, the measured difference was typically a third of that, so a ranking of metals is the calculation's, and may not hold in real contacts. The 25 electron barriers that were calculated at 0.6 eV or less, with 1.5 eV or more for holes, were 0.5 eV too low on average. About a fifth of the library was added after this comparison: most of its magnets, ordered alloys and semimetals, every crystal of over 24 atoms, and those with Pr, Nd or a noble gas. Eleven electron barriers with those metals, seven of them Cr's, were then 0.77 eV off, or 0.43 without Cr on BN, which was 2.2 eV too low. Three more were stopped unfinished.", "properties": {"electron barrier": {"bar": "missed, with an error in a change of substrate of 0.63 eV, against a bar of 0.40 and 1.31 for predicting no change", "least_change_taken_as_resolved": "0.65 eV"}, "hole barrier": {"bar": "missed, with an error in a change of substrate of 0.80 eV, against a bar of 0.40 and 1.71 for predicting no change", "least_change_taken_as_resolved": "0.8 eV"}}, "failed": {"a barrier's change between two metals on one substrate": "an error of 0.44 eV, against a bar of 0.40 and 0.38 for predicting no change", "work of separation": "an error in a change of 1.04 J/m², against a bar of 0.45 and 0.54 for predicting no change"}}, "warnings": ["V is taken to have no magnetic order, and so has no spin here, whether or not r²SCAN would give it a moment.", "Nothing tests how far the two crystals would react in time, or whether this interface could be grown. Other faces, endings or oxygen contents can give very different values."], "caution": "Some of these results are doubtful; see the notes after them.", "substrate": {"formula": "Cu2ZnSiTe4", "space_group": "I-42m", "lattice_lengths_A": [5.952, 5.952, 11.845], "face": "(001)", "cells_in_the_ending": 1, "outer_planes_before_relaxing": "Cu, Te₂ at 1.4 Å, ZnSi at 3.0 Å (the cut goes through a plane of Cu₂, and leaves it partly filled, with Cu)", "on_the_relaxed_bare_face": "each element's outermost atom lies at a depth of 0.0 Å for Te, 0.9 Å for Cu, 1.5 Å for Zn and 1.6 Å for Si", "hse06_gap_eV": 0.88, "r2scan_rvv10_gap_without_spin_orbit_coupling_eV": 0.5, "spin_orbit_coupling_included": true, "bare_ionisation_energy_eV": 5.05, "bare_electron_affinity_eV": 4.17}, "film": {"formula": "V", "space_group": "Im-3m", "lattice_lengths_A": [2.979, 2.979, 2.979], "face": "(100)", "cells_in_the_ending": 1, "outer_planes_before_relaxing": "V, V at 1.5 Å, V at 3.0 Å", "note": "The lattice lengths are the unstrained crystal's, and the bare levels the strained film's.", "bare_work_function_eV": 3.85}, "fit": "4 cells of V(100) on 1 of Cu₂ZnSiTe₄(001), with [010] along [100], in 35.4 Å² and 64 atoms; the film is strained by −0.1% and −0.1% in the plane and +0.2% along its normal", "values": {"electron_barrier_eV": 0.31, "hole_barrier_eV": 0.57, "work_of_separation_J_per_m2": 2.34, "shortest_distance_across_A": 2.62, "interface_dipole_eV": -0.63}, "standard_errors": {}, "definitions": {"electron_barrier_eV": "The substrate's conduction edge less the Fermi level.", "hole_barrier_eV": "The Fermi level less the substrate's valence edge.", "work_of_separation_J_per_m2": "The energy to part the interface into two relaxed slabs, with the film still strained.", "shortest_distance_across_A": "The shortest distance between an atom of the substrate and one of the film.", "interface_dipole_eV": "How far joining raises the film's levels against the substrate's, from where a common vacuum level puts them."}, "search": ["the learned potential PET-MAD, with D3's dispersion, relaxed 32 placings, and has a work of separation of 2.52 J/m² for this one", "Cu₂ZnSiTe₄ ends, before relaxing and in one cell of its face, in Cu, Te₂ at 1.4 Å, ZnSi at 3.0 Å (the cut goes through a plane of Cu₂, and leaves it partly filled, with Cu)"], "other_endings": [], "bonding": "shortest distance across 2.62 Å (V–Cu, the film's atom first); contacts within 1.17 times their covalent radii and 0.7 Å of both atoms' shortest: V–Cu 14.1 per nm² at 2.62–2.79 Å, V–Te 25.4 per nm² at 2.75–3.04 Å", "structure": {"cell_A": [[5.952, 0.0, 0.0], [0.0, 5.952, 0.0], [0.0, 0.0, 48.0]], "symbols": "Cu Te Te Zn Si Te Te Cu Cu Te Te Zn Si Te Te Cu Cu Te Te Zn Si Te Te Cu Cu Te Te Zn Si Te Te Cu V V V V V V V V V V V V V V V V V V V V V V V V V V V V V V V V", "substrate_atoms": 32, "positions_from_the_learned_potential_A": [[2.96, 0.04, 7.35], [1.22, 4.36, 7.49], [4.75, 1.61, 7.49], [2.97, 2.97, 8.99], [5.95, 5.95, 9.06], [4.49, 4.51, 10.59], [1.46, 1.44, 10.59], [5.95, 2.98, 12.02], [2.98, 5.95, 12.02], [4.42, 1.54, 13.44], [1.54, 4.42, 13.44], [5.95, 5.95, 14.98], [2.98, 2.98, 14.98], [1.54, 1.54, 16.51], [4.42, 4.42, 16.51], [2.98, 5.95, 17.94], [5.95, 2.98, 17.94], [1.44, 4.51, 19.36], [4.51, 1.44, 19.36], [2.98, 2.98, 20.9], [5.95, 5.95, 20.9], [4.51, 4.51, 22.44], [1.44, 1.44, 22.44], [5.95, 2.98, 23.86], [2.98, 5.95, 23.86], [4.41, 1.5, 25.4], [1.57, 4.4, 25.21], [0.05, 5.82, 26.81], [2.86, 2.97, 26.95], [1.98, 0.55, 28.76], [5.09, 3.69, 28.5], [1.91, 3.55, 28.98], [2.0, 0.58, 40.65], [3.49, 2.07, 39.31], [2.01, 0.59, 37.81], [0.52, 2.08, 36.28], [2.01, 0.59, 34.83], [0.53, 2.07, 33.32], [2.0, 0.59, 31.8], [0.38, 2.05, 30.43], [4.98, 0.58, 40.65], [0.52, 2.07, 39.31], [4.98, 0.59, 37.81], [3.49, 2.08, 36.28], [4.98, 0.59, 34.84], [3.47, 2.07, 33.3], [4.97, 0.59, 31.86], [3.61, 2.11, 30.4], [2.0, 3.56, 40.65], [3.49, 5.05, 39.31], [2.01, 3.56, 37.81], [0.52, 5.05, 36.28], [2.01, 3.56, 34.83], [0.54, 5.05, 33.33], [2.0, 3.56, 31.76], [0.43, 5.08, 30.49], [4.98, 3.56, 40.65], [0.52, 5.05, 39.31], [4.98, 3.56, 37.81], [3.49, 5.05, 36.28], [4.98, 3.56, 34.84], [3.47, 5.05, 33.32], [4.98, 3.56, 31.91], [3.58, 5.04, 30.42]], "relaxed_positions_A": [[2.96, 0.04, 7.35], [1.22, 4.36, 7.49], [4.75, 1.61, 7.49], [2.97, 2.97, 8.99], [5.95, 5.95, 9.06], [4.49, 4.51, 10.59], [1.46, 1.44, 10.59], [5.95, 2.98, 12.02], [2.98, 5.95, 12.02], [4.42, 1.54, 13.44], [1.54, 4.42, 13.44], [5.95, 5.95, 14.98], [2.98, 2.98, 14.98], [1.54, 1.54, 16.51], [4.42, 4.42, 16.51], [2.98, 5.95, 17.94], [5.95, 2.98, 17.94], [1.44, 4.51, 19.36], [4.51, 1.44, 19.36], [2.98, 2.98, 20.9], [5.95, 5.95, 20.9], [4.51, 4.51, 22.44], [1.44, 1.44, 22.44], [5.95, 2.98, 23.86], [2.98, 5.95, 23.86], [4.39, 1.51, 25.4], [1.56, 4.41, 25.19], [0.01, 5.81, 26.8], [2.84, 3.01, 26.93], [1.98, 0.51, 28.81], [5.12, 3.73, 28.52], [1.94, 3.54, 29.03], [1.99, 0.57, 40.68], [3.48, 2.06, 39.35], [1.99, 0.57, 37.85], [0.5, 2.06, 36.32], [1.99, 0.58, 34.85], [0.53, 2.06, 33.35], [2.0, 0.58, 31.85], [0.37, 2.03, 30.51], [4.96, 0.57, 40.68], [0.5, 2.06, 39.35], [4.97, 0.57, 37.85], [3.48, 2.06, 36.32], [4.97, 0.58, 34.88], [3.45, 2.07, 33.33], [4.97, 0.58, 31.9], [3.64, 2.1, 30.44], [1.99, 3.55, 40.68], [3.48, 5.04, 39.35], [1.99, 3.55, 37.85], [0.5, 5.04, 36.32], [1.99, 3.55, 34.86], [0.55, 5.04, 33.36], [2.01, 3.54, 31.82], [0.47, 5.03, 30.6], [4.96, 3.55, 40.68], [0.5, 5.04, 39.35], [4.97, 3.55, 37.85], [3.48, 5.04, 36.32], [4.97, 3.56, 34.89], [3.46, 5.05, 33.34], [4.98, 3.55, 31.94], [3.64, 5.03, 30.5]], "largest_force_eV_per_A": 0.045}, "notes_on_the_results": {"known_limit": "Against measurements of liquid metals on crystals with a gap, this method's works of separation did worse than predicting no change. They are those of ideal, clean faces, and can be many times the measured ones, above all on diamond, SiC and nitrides. Our DFT code often warns that a k-mesh, which is shifted off Γ, lacks the crystal's symmetry. For 107 bulk crystals with that warning, the HSE06 gaps were within 0.1 eV of VASP's. Its effect on the slabs is untested. ", "warnings": ["Cu₂ZnSiTe₄'s bare levels, and so the dipole, are those of its partly filled plane, and may be far from a real surface's. So may the line-up, where the crystals hardly bond.", "The joined cell has rearranged, moving an atom of Cu in Cu₂ZnSiTe₄ by 2.2 Å, and another search could end elsewhere.", "Alone, the slab of Cu₂ZnSiTe₄ has rearranged, moving an atom of Cu by 2.4 Å. Its bare levels are that slab's, and the work is measured against it."]}, "run_times": ["structure search with the learned potential PET-MAD and D3 (64 atoms): 169 s on 16 vCPUs (AMD EPYC).", "r²SCAN+rVV10 potentials and edges of a bulk crystal in our DFT code (8 atoms): 8 s on 16 vCPUs (AMD EPYC).", "HSE06 band edges of a bulk crystal in our DFT code (8 atoms): 17 s on 16 vCPUs (AMD EPYC).", "r²SCAN+rVV10 relaxation of a slab in our DFT code, 3 runs (32 to 64 atoms): 64 to 418 s each on 16 vCPUs (Intel Xeon).", "r²SCAN+rVV10 single point of a slab in our DFT code, 3 runs (32 to 64 atoms): 37 to 394 s each on 16 vCPUs (Intel Xeon)."]}